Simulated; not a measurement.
{"material": "Fm-3m MgS(100) on R-3c Al₂O₃(11-23)", "family": "junctions of semiconductors and insulators", "design": {"substrate": "Al2O3", "film": "MgS", "fit": 1}, "method": "One abrupt interface between two stoichiometric slabs in vacuum, at 0 K, with the film strained to the substrate. Indices are on the axes of each space group's standard setting. Each crystal was relaxed beforehand in r²SCAN+rVV10 in VASP. The learned potential PET-MAD ranked its faces and endings, and with D3 chose the arrangement, and but for magnetic metals and some other magnets set the film's thinning and inner displacements and each slab's far face, which DFT holds as they are. r²SCAN+rVV10 in our DFT code (PAW, 480 eV, dipole correction) relaxed up to 6 Å on each side of the interface, and the same atoms of each slab alone, for up to three pairs of endings. The values are those of the pair with the highest work of separation less the cost of its two cuts, which is the potential's less what the bare slabs gain in DFT. Band edges are those of the unstrained bulk crystals in HSE06, plus any spin–orbit shift from r²SCAN in VASP, lined up by the atoms' potentials in each slab's middle, and followed to the interface along any field there.", "check_against_measurements": {"summary": "The valence offsets were compared with published measurements on 103 pairs, whatever face was measured, and the conduction offsets on 40, many of them derived from measured gaps. They were 0.91 and 0.93 eV off (root mean square). Half of the valence offsets were within 0.38 eV, but 19 missed by over 1 eV, and the worst by 3.9 eV. Sorted afterwards, those with a face that is said to be made neutral by a partly filled plane, or with a warning of a field, did no better than predicting no change, and those with a gap of over 6 eV were about 1.2 eV off. The work and the dipole are unchecked. About a fifth of the library was added after this comparison: most of its magnets, ordered alloys and semimetals, every crystal of over 24 atoms, and those with Pr, Nd or a noble gas.", "properties": {"valence offset": {"bar": "missed, with a mean error in a change of 0.92 eV, against a bar of 0.35 and 1.76 for predicting no change", "least_change_taken_as_resolved": "0.95 eV"}, "conduction offset": {"bar": "missed, with a mean error in a change of 0.70 eV, against a bar of 0.35 and 1.42 for predicting no change", "least_change_taken_as_resolved": "0.95 eV"}}}, "known_limit": "Our DFT code often warns that a k-mesh, which is shifted off Γ, lacks the crystal's symmetry. For 107 bulk crystals with that warning, the HSE06 gaps were within 0.1 eV of VASP's. Its effect on the slabs is untested.", "warnings": ["Nothing tests how far the two crystals would react in time, or whether this interface could be grown. Other faces, endings or oxygen contents can give very different values."], "caution": "Some of these results are doubtful; see the notes after them.", "substrate": {"formula": "Al2O3", "space_group": "R-3c", "lattice_lengths_A": [4.749, 4.749, 12.952], "face": "(11-23)", "cells_in_the_ending": 1, "outer_planes_before_relaxing": "Al, AlO₃ at 0.8 Å, AlO₃ at 1.1 Å, Al₂ at 2.0 Å (the cut goes through a plane of Al₂, and leaves it partly filled, with Al)", "on_the_relaxed_bare_face": "each element's outermost atom lies at a depth of 0.0 Å for O and 0.0 Å for Al", "hse06_gap_eV": 8.2, "r2scan_rvv10_gap_without_spin_orbit_coupling_eV": 7.18, "spin_orbit_coupling_included": false, "bare_ionisation_energy_eV": 7.59, "bare_electron_affinity_eV": -0.61}, "film": {"formula": "MgS", "space_group": "Fm-3m", "lattice_lengths_A": [5.18, 5.18, 5.18], "face": "(100)", "cells_in_the_ending": 1, "outer_planes_before_relaxing": "MgS, MgS at 2.6 Å", "on_the_relaxed_bare_face": "each element's outermost atom lies at a depth of 0.0 Å for S and 0.2 Å for Mg", "note": "The lattice lengths are the unstrained crystal's, and the bare levels the strained film's.", "hse06_gap_eV": 3.83, "r2scan_rvv10_gap_without_spin_orbit_coupling_eV": 3.46, "spin_orbit_coupling_included": false, "bare_ionisation_energy_eV": 5.99, "bare_electron_affinity_eV": 2.16}, "fit": "3 cells of MgS(100) on 1 of Al₂O₃(11-23), with [001] along [01-1-1], in 40.5 Å² and 122 atoms; the film is strained by +3.2% and −2.4% in the plane and +0.0% along its normal", "values": {"valence_offset_eV": 2.69, "conduction_offset_eV": -1.67, "work_of_separation_J_per_m2": 1.41, "shortest_distance_across_A": 2.01, "interface_dipole_eV": 1.1, "alignment": "straddling (type I), with the lower conduction edge in MgS and the higher valence edge in MgS"}, "standard_errors": {}, "definitions": {"valence_offset_eV": "The film's valence edge less the substrate's.", "conduction_offset_eV": "The film's conduction edge less the substrate's.", "work_of_separation_J_per_m2": "The energy to part the interface into two relaxed slabs, with the film still strained.", "shortest_distance_across_A": "The shortest distance between an atom of the substrate and one of the film.", "interface_dipole_eV": "How far joining raises the film's levels against the substrate's, from where a common vacuum level puts them."}, "search": ["the learned potential PET-MAD, with D3's dispersion, relaxed 32 placings, and has a work of separation of 1.39 J/m² for this one", "Al₂O₃ ends, before relaxing and in one cell of its face, in Al, AlO₃ at 0.8 Å, AlO₃ at 1.1 Å, Al₂ at 2.0 Å (the cut goes through a plane of Al₂, and leaves it partly filled, with Al)", "MgS ends, before relaxing and in one cell of its face, in MgS, MgS at 2.6 Å"], "other_endings": [], "bonding": "shortest distance across 2.01 Å (Mg–O, the film's atom first); contacts within 1.17 times their covalent radii and 0.7 Å of both atoms' shortest: Mg–O 4.9 per nm² at 2.01–2.09 Å, S–Al 2.5 per nm² at 2.20 Å", "structure": {"cell_A": [[5.115, 0.0, 0.0], [2.205, 7.925, 0.0], [0.0, 0.0, 48.0]], "symbols": "Al O Al O O Al O O O Al Al O O O Al Al O O O Al Al O O O Al Al O O O Al Al O O O Al Al O O O Al Al O O O Al Al O O O Al Al O Al O O Al O O O Al Al O O O Al Al O O O Al Al O O O Al Al O O O Al Mg S Mg S Mg S Mg S Mg S Mg S Mg S Mg S Mg S Mg S Mg S Mg S Mg S Mg S Mg S Mg S Mg S Mg S Mg S Mg S Mg S", "substrate_atoms": 80, "positions_from_the_learned_potential_A": [[4.42, 0.34, 7.25], [2.74, 0.62, 7.26], [2.48, 4.96, 7.6], [3.43, 3.36, 7.42], [4.1, 5.74, 7.44], [2.05, 2.3, 7.74], [6.19, 3.88, 7.53], [0.41, 1.46, 7.75], [6.71, 6.6, 7.67], [4.78, 6.99, 8.45], [4.71, 4.22, 8.43], [2.78, 4.92, 9.42], [3.49, 7.65, 9.56], [2.01, 2.16, 9.58], [5.37, 1.39, 9.61], [2.02, 6.52, 9.81], [3.9, 0.23, 9.69], [5.4, 5.72, 9.73], [4.57, 3.01, 9.9], [2.79, 3.53, 10.57], [2.47, 0.74, 10.8], [0.64, 1.24, 11.46], [1.32, 4.02, 11.62], [2.0, 6.44, 11.62], [5.32, 5.63, 11.62], [5.0, 2.88, 11.85], [3.88, 4.5, 11.85], [3.21, 2.07, 11.85], [4.56, 7.27, 12.02], [2.77, 7.77, 12.66], [2.44, 5.01, 12.89], [5.76, 5.51, 13.53], [4.23, 0.36, 13.7], [4.91, 2.79, 13.7], [3.12, 1.98, 13.7], [5.0, 7.15, 13.93], [1.68, 0.84, 13.94], [3.21, 6.34, 13.94], [2.35, 3.61, 14.1], [5.68, 4.11, 14.74], [5.35, 1.36, 14.97], [3.56, 1.86, 15.61], [4.23, 4.63, 15.78], [4.91, 7.06, 15.78], [3.12, 6.25, 15.78], [2.79, 3.49, 16.01], [1.68, 5.11, 16.02], [1.0, 2.68, 16.02], [2.35, 7.88, 16.18], [3.47, 0.46, 16.82], [5.35, 5.63, 17.06], [3.56, 6.12, 17.69], [0.91, 2.59, 17.86], [2.03, 0.97, 17.86], [2.7, 3.4, 17.86], [2.8, 7.77, 18.09], [4.59, 1.46, 18.09], [6.13, 6.94, 18.08], [5.26, 4.22, 18.27], [3.47, 4.73, 18.92], [3.14, 1.98, 19.14], [1.34, 2.46, 19.81], [2.03, 5.23, 19.99], [2.7, 7.67, 19.94], [6.07, 6.83, 19.9], [5.67, 4.08, 20.2], [4.61, 5.72, 20.17], [3.91, 3.29, 20.22], [3.11, 0.56, 20.25], [1.2, 1.09, 21.05], [3.23, 6.28, 21.26], [6.5, 6.77, 21.91], [4.89, 1.52, 22.17], [5.54, 4.02, 22.06], [3.85, 3.21, 22.14], [3.42, 0.46, 22.04], [2.44, 2.04, 22.3], [4.0, 7.6, 22.16], [3.08, 4.89, 22.53], [6.48, 5.25, 22.85], [3.96, 0.14, 40.57], [1.4, 0.14, 40.75], [1.4, 0.14, 38.15], [3.73, 5.42, 38.07], [3.96, 0.14, 35.51], [1.4, 0.14, 35.51], [1.4, 0.14, 32.92], [1.29, 2.78, 32.92], [3.96, 0.14, 30.33], [1.4, 0.14, 30.33], [1.39, 0.24, 27.74], [3.95, 0.11, 27.82], [3.93, 0.27, 25.44], [1.39, 0.02, 25.2], [1.28, 2.78, 40.57], [3.84, 2.78, 40.75], [3.84, 2.78, 38.15], [3.96, 0.14, 38.07], [1.29, 2.78, 35.51], [3.84, 2.78, 35.51], [3.84, 2.78, 32.92], [3.73, 5.42, 32.92], [1.29, 2.78, 30.33], [3.84, 2.78, 30.33], [3.86, 2.82, 27.69], [1.3, 2.79, 27.77], [1.06, 1.97, 23.76], [3.99, 2.77, 24.86], [3.72, 5.42, 40.57], [6.28, 5.42, 40.75], [6.28, 5.42, 38.15], [1.29, 2.78, 38.07], [3.73, 5.42, 35.51], [6.28, 5.42, 35.51], [6.28, 5.42, 32.92], [3.96, 0.14, 32.92], [3.73, 5.42, 30.33], [6.28, 5.42, 30.33], [6.28, 5.31, 27.8], [3.72, 5.41, 27.67], [3.65, 5.34, 25.13], [6.18, 5.61, 24.99]], "relaxed_positions_A": [[4.42, 0.34, 7.25], [2.74, 0.62, 7.26], [2.48, 4.96, 7.6], [3.43, 3.36, 7.42], [4.1, 5.74, 7.44], [2.05, 2.3, 7.74], [6.19, 3.88, 7.53], [0.41, 1.46, 7.75], [6.71, 6.6, 7.67], [4.78, 6.99, 8.45], [4.71, 4.22, 8.43], [2.78, 4.92, 9.42], [3.49, 7.65, 9.56], [2.01, 2.16, 9.58], [5.37, 1.39, 9.61], [2.02, 6.52, 9.81], [3.9, 0.23, 9.69], [5.4, 5.72, 9.73], [4.57, 3.01, 9.9], [2.79, 3.53, 10.57], [2.47, 0.74, 10.8], [0.64, 1.24, 11.46], [1.32, 4.02, 11.62], [2.0, 6.44, 11.62], [5.32, 5.63, 11.62], [5.0, 2.88, 11.85], [3.88, 4.5, 11.85], [3.21, 2.07, 11.85], [4.56, 7.27, 12.02], [2.77, 7.77, 12.66], [2.44, 5.01, 12.89], [5.76, 5.51, 13.53], [4.23, 0.36, 13.7], [4.91, 2.79, 13.7], [3.12, 1.98, 13.7], [5.0, 7.15, 13.93], [1.68, 0.84, 13.94], [3.21, 6.34, 13.94], [2.35, 3.61, 14.1], [5.68, 4.11, 14.74], [5.35, 1.36, 14.97], [3.56, 1.86, 15.61], [4.23, 4.63, 15.78], [4.91, 7.06, 15.78], [3.12, 6.25, 15.78], [2.79, 3.49, 16.01], [1.68, 5.11, 16.02], [1.0, 2.68, 16.02], [2.35, 7.88, 16.18], [3.47, 0.46, 16.82], [5.35, 5.63, 17.06], [3.56, 6.12, 17.69], [0.91, 2.59, 17.86], [2.03, 0.97, 17.86], [2.7, 3.4, 17.86], [2.8, 7.77, 18.09], [4.59, 1.46, 18.09], [6.13, 6.94, 18.08], [5.26, 4.22, 18.27], [3.47, 4.73, 18.92], [3.15, 1.98, 19.13], [1.34, 2.46, 19.81], [2.03, 5.23, 19.99], [2.7, 7.67, 19.94], [6.07, 6.84, 19.9], [5.68, 4.08, 20.2], [4.61, 5.72, 20.17], [3.91, 3.29, 20.21], [3.11, 0.56, 20.26], [1.21, 1.09, 21.05], [3.23, 6.29, 21.26], [6.5, 6.77, 21.91], [4.89, 1.52, 22.16], [5.54, 4.02, 22.07], [3.85, 3.21, 22.11], [3.42, 0.46, 22.05], [2.44, 2.04, 22.3], [4.0, 7.6, 22.17], [3.08, 4.88, 22.52], [6.48, 5.25, 22.84], [3.96, 0.13, 40.61], [1.41, 0.13, 40.79], [1.41, 0.13, 38.19], [3.73, 5.41, 38.11], [3.96, 0.13, 35.55], [1.41, 0.13, 35.55], [1.41, 0.13, 32.96], [1.29, 2.77, 32.96], [3.96, 0.13, 30.37], [1.41, 0.13, 30.37], [1.39, 0.22, 27.76], [3.96, 0.1, 27.84], [3.93, 0.26, 25.45], [1.4, 0.02, 25.22], [1.29, 2.77, 40.61], [3.85, 2.77, 40.79], [3.85, 2.77, 38.19], [3.96, 0.13, 38.11], [1.29, 2.77, 35.55], [3.85, 2.77, 35.55], [3.85, 2.77, 32.96], [3.73, 5.42, 32.96], [1.29, 2.77, 30.37], [3.85, 2.77, 30.37], [3.87, 2.81, 27.7], [1.3, 2.79, 27.8], [1.06, 1.97, 23.76], [3.99, 2.75, 24.9], [3.73, 5.42, 40.61], [6.29, 5.41, 40.79], [6.29, 5.42, 38.19], [1.29, 2.77, 38.11], [3.73, 5.42, 35.55], [6.29, 5.42, 35.55], [6.29, 5.42, 32.96], [3.96, 0.13, 32.96], [3.73, 5.42, 30.37], [6.29, 5.42, 30.37], [6.29, 5.31, 27.84], [3.72, 5.4, 27.7], [3.65, 5.33, 25.13], [6.18, 5.6, 25.0]], "largest_force_eV_per_A": 0.055}, "notes_on_the_results": {"warnings": ["Al₂O₃'s bare levels, and so the dipole, are those of its partly filled plane, and may be far from a real surface's. So may the line-up, where the crystals hardly bond.", "The joined cell has rearranged, moving an atom of Mg in MgS by 1.7 Å, and another search could end elsewhere."]}, "run_times": ["structure search with the learned potential PET-MAD and D3 (122 atoms): 271 s on 16 vCPUs (AMD EPYC).", "r²SCAN+rVV10 potentials and edges of a bulk crystal in our DFT code, 2 runs (2 to 10 atoms): 3 to 8 s each on 16 vCPUs (AMD EPYC).", "HSE06 band edges of a bulk crystal in our DFT code, 2 runs (2 to 10 atoms): 4 to 20 s each on 16 vCPUs (AMD EPYC, Intel Xeon).", "r²SCAN+rVV10 relaxation of a slab in our DFT code, 3 runs (42 to 122 atoms): 33 to 94 s each on 16 vCPUs (AMD EPYC).", "r²SCAN+rVV10 single point of a slab in our DFT code, 3 runs (42 to 122 atoms): 24 to 74 s each on 16 vCPUs (AMD EPYC, Intel Xeon)."]}